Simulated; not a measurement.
{"formula": "K4RaH6", "space_group": "Cmcm", "property": "orbital make-up of the electronic states", "method": {"name": "r²SCAN, with Löwdin's projections of the states", "program": "our DFT code", "known_error": "In our tests on 61 crystals, our DFT code and VASP agreed within 0.05 eV on a centre and 1 point on a share nine times in ten, but another choice of orbitals often changes a share by 10 to 60% of itself, and typically moves a centre by 0.1 eV, or by 0.3 for an early metal's d and 0.7 for a metal's p."}, "notes": ["Our DFT code projects the states on free atoms' orbitals, made orthogonal by Löwdin's method, and our own script averages over energy, so counts and shares are approximate.", "A shell's centre is the mean energy of the middle 80% of its filled states, over all its element's atoms, and its marks are the means around their 10% and 90% points. Its count includes its share of the bonds, so a formally empty shell has one too.", "Energies are from the valence-band top, and states are counted down to −12 eV, or −17 for K 3p. A shell may have gaps between its marks, so its centre is a mean and needn't be a level. Weight in a distant band can pull a mark far out, and the centre too.", "The shares of the highest filled and the lowest empty state are means over any states that are degenerate with them. Those within 0.3 eV can differ, since a flatter band nearby can outweigh that state.", "The rest of the states lies in shells that aren't named, such as most elements' outer s, or in no orbital, as between the atoms. Most metals' empty p shells aren't projected on, so their neighbours' counts and shares take in part of that weight.", "The empty d shell of Ra is projected on for the shares, and not for the counts.", "The d shell of Ra is wide enough to take in part of the neighbours' states, so its weight in the filled states can be too high.", "The values leave out spin–orbit coupling.", "The remaining notes are on the crystal's structure and ground state.", "Nearly all the compounds of Ra from which the hull is built are copies of like elements' compounds, so a missing competing phase is likelier than usual.", "The gap in r²SCAN is typically 20 to 30% too narrow, by our tests."], "structure": {"cell": {"a": 3.988, "b": 13.189, "c": 19.064}, "sites": [["K", "8f", 0, 0.0906, 0.1346], ["K", "8f", 0, 0.3615, 0.0433], ["Ra", "4c", 0, 0.834, 0.25], ["H", "4a", 0, 0, 0], ["H", "4c", 0, 0.196, 0.25], ["H", "8f", 0, 0.2671, 0.5969], ["H", "8f", 0, 0.4404, 0.1706]], "relaxed_in": "r²SCAN", "starting_structure": "a guess, made by putting other elements into another crystal's structure, with its cell estimated from like compounds, by learned potentials and a fit to DFT's volumes"}, "values": {"filled_shells": {"K 3p": {"electrons_per_atom": 6.0, "centre_eV": -12.95, "lower_mark_eV": -13.1, "upper_mark_eV": -12.8}, "H 1s": {"electrons_per_atom": 1.6, "centre_eV": -0.51, "lower_mark_eV": -1.2, "upper_mark_eV": -0.2}}, "shares_within_0.3_eV_of_the_valence_band_top_percent": {"H 1s": 85, "Ra 6d": 7, "the rest": 8}, "shares_within_0.3_eV_of_the_conduction_band_bottom_percent": {"Ra 6d": 69, "H 1s": 3, "the rest": 28}, "shares_of_the_highest_filled_state_percent": {"H 1s": 90, "Ra 6d": 1, "the rest": 9}, "shares_of_the_lowest_empty_state_percent": {"Ra 6d": 64, "H 1s": 2, "the rest": 33}}, "ground_state": {"method": "r²SCAN", "program": "our DFT code", "energy_above_hull_meV_per_atom": 36, "magnetic_order": "none"}, "notes_on_the_results": {"notes": ["The highest energy at which K 3p holds most of the states is −12.82 eV, and the next band begins 2.00 eV above that."]}, "run_times": {"this_property": ["Our DFT code, r²SCAN single point with density of states, 2 runs (22 atoms, 147 k-points, 675-point k-mesh for the density of states): 59 to 62 s each on 16 vCPUs (Intel Xeon).", "Of these, the runs added for the analysis of the shells (methods run: r²SCAN) used 17 vCPU-minutes.", "Of these, the runs added for the analysis of the band edges (methods run: r²SCAN) used 16 vCPU-minutes.", "A calculation may also rest on runs that weren't added for it."]}}